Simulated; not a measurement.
{"formula": "Ra2AcNbO6", "space_group": "C2/m", "property": "orbital make-up of the electronic states", "method": {"name": "r²SCAN, with Löwdin's projections of the states", "program": "our DFT code", "known_error": "In our tests on 61 crystals, our DFT code and VASP agreed within 0.05 eV on a centre and 1 point on a share nine times in ten, but another choice of orbitals often changes a share by 10 to 60% of itself, and typically moves a centre by 0.1 eV, or by 0.3 for an early metal's d and 0.7 for a metal's p."}, "notes": ["Our DFT code projects the states on free atoms' orbitals, made orthogonal by Löwdin's method, and our own script averages over energy, so counts and shares are approximate.", "A shell's centre is the mean energy of the middle 80% of its filled states, over all its element's atoms, and its marks are the means around their 10% and 90% points. Its count includes its share of the bonds, so a formally empty shell has one too.", "What a shell has below the lowest energy that is counted, as in the 2s bands of N, O and F, is left out, so its count can be short.", "Energies are from the valence-band top, and states are counted down to −12 eV. A shell may have gaps between its marks, so its centre is a mean and needn't be a level. Weight in a distant band can pull a mark far out, and the centre too.", "The shares of the highest filled and the lowest empty state are means over any states that are degenerate with them. Those within 0.3 eV can differ, since a flatter band nearby can outweigh that state.", "The rest of the states lies in shells that aren't named, such as most elements' outer s, or in no orbital, as between the atoms. Most metals' empty p shells aren't projected on, so their neighbours' counts and shares take in part of that weight.", "The empty d shell of Ra is projected on for the shares, and not for the counts.", "The d shells of Ra and Ac are wide enough to take in part of the neighbours' states, so their weight in the filled states can be too high.", "The f shell of Ac is empty in the free atom, so its count is mixed in from other states, and its weight in the filled states depends much on the projection.", "The values leave out spin–orbit coupling.", "The remaining notes are on the crystal's structure and ground state.", "Nearly all the compounds of Ra from which the hull is built are copies of like elements' compounds, so a missing competing phase is likelier than usual.", "In a wide-gap oxide of Ti, V, Nb, Ta, Mo or W, the gap in r²SCAN is typically 0 to 15% below the measured edge of absorption, by our tests.", "With spin–orbit coupling a gap in r²SCAN is usually too narrow, so it needn't be nearer the real one than the gap without."], "structure": {"cell": {"a": 10.788, "b": 6.233, "c": 6.314, "beta": 125.14}, "sites": [["Ra", "4i", 0.2476, 0, 0.7422], ["Ac", "2a", 0, 0, 0], ["Nb", "2d", 0, 0.5, 0.5], ["O", "4i", 0.2772, 0, 0.2151], ["O", "8j", 0.0344, 0.2726, 0.3131]], "relaxed_in": "r²SCAN", "starting_structure": "a guess, made by putting other elements into another crystal's structure, with its cell estimated from like compounds, by learned potentials and a fit to DFT's volumes"}, "values": {"filled_shells": {"Ac 6d": {"electrons_per_atom": 1.3, "centre_eV": -2.39, "lower_mark_eV": -7.5, "upper_mark_eV": -0.8}, "Ac 5f": {"electrons_per_atom": 0.6, "centre_eV": -1.92, "lower_mark_eV": -8.2, "upper_mark_eV": -0.4}, "Nb 4d": {"electrons_per_atom": 2.6, "centre_eV": -3.0, "lower_mark_eV": -4.3, "upper_mark_eV": -2.4}, "O 2p": {"electrons_per_atom": 5.0, "centre_eV": -1.51, "lower_mark_eV": -3.3, "upper_mark_eV": -0.3}}, "shares_within_0.3_eV_of_the_valence_band_top_percent": {"O 2p": 91, "Ra 6d": 2, "Ac 5f": 1, "the rest": 5}, "shares_within_0.3_eV_of_the_conduction_band_bottom_percent": {"Nb 4d": 62, "Ac 6d": 20, "Ra 6d": 8, "O 2p": 6, "Ac 5f": 1, "the rest": 3}, "shares_of_the_highest_filled_state_percent": {"O 2p": 92, "Ra 6d": 1, "Ac 5f": 1, "the rest": 6}, "shares_of_the_lowest_empty_state_percent": {"Nb 4d": 62, "Ac 6d": 23, "Ra 6d": 9, "O 2p": 2, "the rest": 3}}, "ground_state": {"method": "r²SCAN", "program": "our DFT code", "energy_above_hull_meV_per_atom": 0, "magnetic_order": "none"}, "run_times": {"this_property": ["Our DFT code, r²SCAN single point with density of states, 2 runs (10 atoms, 6×6×6 k-mesh, 13×13×13 k-mesh for the density of states): 30 to 78 s each on 16 vCPUs.", "Of these, the runs added for the analysis of the shells (methods run: r²SCAN) used 8.0 vCPU-minutes.", "Of these, the runs added for the analysis of the band edges (methods run: r²SCAN) used 21 vCPU-minutes.", "A calculation may also rest on runs that weren't added for it."]}}